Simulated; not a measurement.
{"formula": "NiCm6Si2S14", "space_group": "P3", "property": "effective masses", "method": {"name": "r²SCAN without spin–orbit coupling or phonons, as the bare bands' conductivity masses, averaged over each edge's carriers at 300 K", "program": "The DFT code and BoltzTraP2 26.3.1"}, "notes": ["A carrier's mass is the harmonic mean over directions.", "The distance to the next band is the least at one k-point, among the states within 0.1 eV of the edge.", "The moments are held in their order, which a real crystal may have lost at 300 K. Another order, even of nearly the same energy, can halve or double a heavy mass.", "In reality an actinide's 5f bands are much changed by spin–orbit coupling and by correlation, which are left out, so the figures for any edge that is made of them are only a rough guide.", "The remaining notes are on the crystal's structure and ground state.", "Nearly all the compounds of Cm from which the hull is built are copies of like elements' compounds, so a missing competing phase is likelier than usual.", "r²SCAN can choose the wrong magnetic order, or give one to a crystal that really has none."], "caution": "Some of these results are doubtful; see the notes after them.", "structure": {"cell": {"a": 10.019, "c": 5.701}, "sites": [["Ni", "1a", 0, 0, 0.0004], ["Cm", "3d", 0.1269, 0.3554, 0.727], ["Cm", "3d", 0.3563, 0.2306, 0.2276], ["Si", "1b", "1/3", "2/3", 0.138], ["Si", "1c", "2/3", "1/3", 0.6441], ["S", "1b", "1/3", "2/3", 0.5053], ["S", "1c", "2/3", "1/3", 0.0111], ["S", "3d", 0.0846, 0.242, 0.2336], ["S", "3d", 0.1092, 0.5853, 0.9947], ["S", "3d", 0.2408, 0.1537, 0.7636], ["S", "3d", 0.5222, 0.1094, 0.5002]], "relaxed_in": "r²SCAN", "starting_structure": "a guess, made by putting other elements into another crystal's structure, with its cell estimated from like compounds, by learned potentials and a fit to DFT's volumes"}, "values": {"electron_mass_mₑ": 15, "electron_masses_by_direction_mₑ": {"in the ab plane": 20, "along c": 9.8}, "electron_density_of_states_mass_mₑ": 9.4, "effective_density_of_conduction_states_at_300_K_per_cm3": 7.2e+20, "distance_to_the_next_conduction_band_of_its_spin_eV": 0.0, "hole_mass_mₑ": 7.6, "hole_masses_by_direction_mₑ": {"in the ab plane": 5.5, "along c": 34}, "hole_density_of_states_mass_mₑ": 9.5, "effective_density_of_valence_states_at_300_K_per_cm3": 7.3e+20, "distance_to_the_next_valence_band_of_its_spin_eV": 0.0}, "ground_state": {"method": "r²SCAN", "program": "dft", "energy_above_hull_meV_per_atom": 0, "magnetic_order": "antiferromagnetic"}, "notes_on_the_results": {"notes": ["HSE06 puts a band edge in another valley, so the masses may differ from these.", "The magnetic cell is twice as large as the crystal's primitive cell. That folds the bands, so the next band can be the same one, brought from another wavevector.", "The remaining notes are on the crystal's structure and ground state.", "Without a U, the gap in r²SCAN of a compound with moments on an open d shell can be several times too narrow."], "on_the_method": {"known_error": "We have no test on magnets or on bands as narrow as its electrons' and holes', whose masses depend strongly on the functional, and whose real carriers often hop as small polarons."}}, "run_times": {"this_property": ["r²SCAN single point with band energies, 7 runs (46 atoms, 4×4×4 k-mesh, spin-polarised): from 4.6 min (bands at 9 k-points) to 32 min (bands at 160 k-points) on 16 vCPUs (Intel Xeon), summing to 2.1 h.", "BoltzTraP2, band interpolation and Boltzmann transport (46 atoms, 20 bands, 92 irreducible k-points): 5 s on 4 vCPUs (AMD EPYC).", "Together these used 34 vCPU-hours."]}}